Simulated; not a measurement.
{"material": "Fm-3m PrH₂(111) on P-6m2 GaSe(0001)", "family": "metals on semiconductors and insulators", "design": {"substrate": "GaSe", "film": "PrH2", "fit": 1}, "method": "One abrupt interface between two stoichiometric slabs in vacuum, at 0 K, with the film strained to the substrate. Indices are on the axes of each space group's standard setting. Each crystal was relaxed beforehand in r²SCAN+rVV10 in VASP. The learned potential PET-MAD ranked its faces and endings, and with D3 chose the arrangement, and but for magnetic metals and some other magnets set the film's thinning and inner displacements and each slab's far face, which DFT holds as they are. r²SCAN+rVV10 in our DFT code (PAW, 480 eV, dipole correction) relaxed up to 6 Å on each side of the interface, and the same atoms of each slab alone, for up to three pairs of endings. The values are those of the pair with the highest work of separation less the cost of its two cuts, which is the potential's less what the bare slabs gain in DFT. Band edges are those of the unstrained bulk crystals in HSE06, plus any spin–orbit shift from r²SCAN in VASP, lined up by the atoms' potentials in each slab's middle, and followed to the interface along any field there.", "check_against_measurements": {"summary": "The barriers were compared with published measurements on 249 pairs, whatever face was measured and with a pair's two barriers related by its measured gap, and were 0.45 eV off for electrons and 0.53 for holes (root mean square), with the largest misses on wide gaps. Their differences between two substrates under one metal beat predicting none, though for electrons only narrowly without the gaps of over 5 eV, but those between two metals on one substrate didn't: they were 0.44 eV off against 0.38, though 70% of those measured at 0.2 eV or more had the right sign. The works were compared with those of 62 pairs, mostly from liquid drops on ceramics or glass and then raised by 28% (the median by which the solid metals' calculated surface energies exceed their liquids' measured surface tensions), and were 0.76 J/m² too high on average, most of all on nitrides, SiC and diamond, and their differences were worse than predicting none (1.04 against 0.54 J/m²). The dipole is unchecked. Where two metals' barriers were calculated to differ by 0.65 eV or more, the measured difference was typically a third of that, so a ranking of metals is the calculation's, and may not hold in real contacts. The 25 electron barriers that were calculated at 0.6 eV or less, with 1.5 eV or more for holes, were 0.5 eV too low on average. About a fifth of the library was added after this comparison: most of its magnets, ordered alloys and semimetals, every crystal of over 24 atoms, and those with Pr, Nd or a noble gas. Eleven electron barriers with those metals, seven of them Cr's, were then 0.77 eV off, or 0.43 without Cr on BN, which was 2.2 eV too low. Three more were stopped unfinished.", "properties": {"electron barrier": {"bar": "missed, with an error in a change of substrate of 0.63 eV, against a bar of 0.40 and 1.31 for predicting no change", "least_change_taken_as_resolved": "0.65 eV"}, "hole barrier": {"bar": "missed, with an error in a change of substrate of 0.80 eV, against a bar of 0.40 and 1.71 for predicting no change", "least_change_taken_as_resolved": "0.8 eV"}}, "failed": {"a barrier's change between two metals on one substrate": "an error of 0.44 eV, against a bar of 0.40 and 0.38 for predicting no change", "work of separation": "an error in a change of 1.04 J/m², against a bar of 0.45 and 0.54 for predicting no change"}}, "known_limit": "Against measurements of liquid metals on crystals with a gap, this method's works of separation did worse than predicting no change. They are those of ideal, clean faces, and can be many times the measured ones, above all on diamond, SiC and nitrides.", "warnings": ["The 4f electrons of Pr are held in the core, as for a trivalent atom, by pslibrary's PAW files with an added f projector that was set by agreement with VASP.", "Nothing tests whether the two crystals would react, or whether this interface could be grown. Other faces, endings or oxygen contents can give very different values."], "caution": "Some of these results are doubtful; see the notes after them.", "substrate": {"formula": "GaSe", "space_group": "P-6m2", "lattice_lengths_A": [3.76, 3.76, 16.028], "face": "(0001)", "cells_in_the_ending": 1, "outer_planes_before_relaxing": "Se, Ga at 1.2 Å", "hse06_gap_eV": 1.78, "r2scan_rvv10_gap_without_spin_orbit_coupling_eV": 1.39, "spin_orbit_coupling_included": true, "bare_ionisation_energy_eV": 5.45, "bare_electron_affinity_eV": 3.67}, "film": {"formula": "PrH2", "space_group": "Fm-3m", "lattice_lengths_A": [5.542, 5.542, 5.542], "face": "(111)", "cells_in_the_ending": 1, "outer_planes_before_relaxing": "H, Pr at 0.8 Å, H at 1.6 Å", "note": "The lattice lengths are the unstrained crystal's, and the bare levels the strained film's.", "bare_work_function_eV": 3.12}, "fit": "1 cell of PrH₂(111) on 1 of GaSe(0001), with [01-1] along [11-20], in 12.2 Å² and 28 atoms; the film is strained by −4.0% and −4.0% in the plane and +2.5% along its normal", "values": {"electron_barrier_eV": 0.12, "hole_barrier_eV": 1.66, "work_of_separation_J_per_m2": 0.57, "shortest_distance_across_A": 3.0, "interface_dipole_eV": -0.66}, "standard_errors": {"electron_barrier_eV": 0.2, "hole_barrier_eV": 0.2, "interface_dipole_eV": 0.2, "shortest_distance_across_A": 0.01}, "definitions": {"electron_barrier_eV": "The substrate's conduction edge less the Fermi level.", "hole_barrier_eV": "The Fermi level less the substrate's valence edge.", "work_of_separation_J_per_m2": "The energy to part the interface into two relaxed slabs, with the film still strained.", "shortest_distance_across_A": "The shortest distance between an atom of the substrate and one of the film.", "interface_dipole_eV": "How far joining raises the film's levels against the substrate's, from where a common vacuum level puts them.", "standard_errors": "Rough allowances for tied endings, a field in a slab, charge in r²SCAN's bands or a semimetal's gap on the k-mesh. They aren't statistical, and leave out the method's own error."}, "search": ["the learned potential PET-MAD, with D3's dispersion, relaxed 32 placings of 2 pairs of endings, and has a work of separation of 0.91 J/m² for this one", "GaSe ends, before relaxing and in one cell of its face, in Se, Ga at 1.2 Å", "PrH₂ ends, before relaxing and in one cell of its face, in H, Pr at 0.8 Å, H at 1.6 Å", "the potential has no spin, and was given La in place of Pr"], "other_endings": ["in the same DFT with GaSe ending in another arrangement of the same planes, which ranks 0.00 J/m² behind: electron barrier 0.19 eV, hole barrier 1.59 eV, dipole −0.70 eV and work of separation 0.57 J/m² (its joined cell's furthest atom, of H, moved 0.43 Å; less sure, for charge in r²SCAN's own bands)", "another pair of endings ties with the first, in this ranking or in the potential's alone, so its values could have come first"], "bonding": "shortest distance across 3.00 Å (H–Se, the film's atom first); contacts within 1.17 times their covalent radii and 0.7 Å of both atoms' shortest: Pr–Se 24.5 per nm² at 3.42–3.46 Å", "structure": {"cell_A": [[3.76, 0.0, 0.0], [-1.88, 3.256, 0.0], [0.0, 0.0, 56.0]], "symbols": "Se Ga Ga Se Se Ga Ga Se Se Ga Ga Se Se Ga Ga Se H Pr H H Pr H H Pr H H Pr H", "substrate_atoms": 16, "positions_from_the_learned_potential_A": [[1.88, 1.09, 6.67], [3.76, 0.0, 7.83], [-1.88, 3.26, 10.27], [1.88, 1.09, 11.43], [0.0, 0.0, 14.7], [0.0, 2.17, 15.86], [0.0, 2.17, 18.29], [0.0, 0.0, 19.44], [1.88, 1.09, 22.71], [0.0, 0.0, 23.87], [0.0, 0.0, 26.3], [1.88, 1.09, 27.46], [0.0, 0.0, 30.73], [-0.01, 2.16, 31.85], [0.03, 2.16, 34.4], [-1.85, 3.23, 35.71], [1.88, 3.23, 49.33], [-0.0, 2.15, 48.28], [1.88, 1.05, 47.38], [-0.0, 2.15, 45.96], [1.88, 1.06, 44.98], [1.88, 3.23, 44.03], [1.87, 1.06, 42.55], [1.88, 3.23, 41.63], [-0.0, 2.15, 40.6], [1.88, 3.23, 39.2], [-0.0, 2.14, 38.23], [1.88, 1.05, 37.8]], "relaxed_positions_A": [[1.88, 1.09, 6.67], [3.76, 0.0, 7.83], [-1.88, 3.26, 10.27], [1.88, 1.09, 11.43], [0.0, 0.0, 14.7], [0.0, 2.17, 15.86], [0.0, 2.17, 18.29], [0.0, 0.0, 19.44], [1.88, 1.09, 22.71], [0.0, 0.0, 23.87], [0.0, 0.0, 26.3], [1.88, 1.09, 27.46], [0.0, 0.0, 30.73], [0.01, 2.17, 31.89], [-0.04, 2.19, 34.35], [-1.92, 3.27, 35.61], [1.85, 3.24, 49.17], [-0.02, 2.16, 48.12], [1.85, 1.07, 47.22], [-0.03, 2.16, 45.8], [1.86, 1.08, 44.82], [1.85, 3.25, 43.86], [1.86, 1.07, 42.43], [1.86, 3.24, 41.54], [-0.02, 2.16, 40.6], [1.86, 3.25, 39.16], [-0.02, 2.16, 38.28], [1.86, 1.08, 37.71]], "largest_force_eV_per_A": 0.022}, "notes_on_the_results": {"warnings": ["The Fermi level has reached r²SCAN's own conduction band, whose carriers hold it back, so the barriers are less sure. The edges are read just behind the relaxed atoms."]}, "run_times": ["structure search with the learned potential PET-MAD and D3 (28 atoms): 87 s on 16 vCPUs (AMD EPYC).", "r²SCAN+rVV10 potentials and edges of a bulk crystal in our DFT code (8 atoms): 5 s on 16 vCPUs (AMD EPYC).", "HSE06 band edges of a bulk crystal in our DFT code (8 atoms): 9 s on 16 vCPUs (AMD EPYC).", "r²SCAN+rVV10 relaxation of a slab in our DFT code, 5 runs (12 to 28 atoms): 16 to 179 s each on 16 vCPUs (AMD EPYC, Intel Xeon).", "r²SCAN+rVV10 single point of a slab in our DFT code, 5 runs (12 to 28 atoms): 8 to 154 s each on 16 vCPUs (AMD EPYC, Intel Xeon)."]}